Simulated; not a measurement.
{"material": "P4₂/mnm MgF₂(100) on Cmcm SnSe(010)", "family": "junctions of semiconductors and insulators", "design": {"substrate": "SnSe Cmcm", "film": "MgF2", "fit": 1}, "method": "One abrupt interface between two stoichiometric slabs in vacuum, at 0 K, with the film strained to the substrate. Indices are on the axes of each space group's standard setting. Each crystal was relaxed beforehand in r²SCAN+rVV10 in VASP. The learned potential PET-MAD ranked its faces and endings, and with D3 chose the arrangement, and but for magnetic metals and some other magnets set the film's thinning and inner displacements and each slab's far face, which DFT holds as they are. r²SCAN+rVV10 in our DFT code (PAW, 480 eV, dipole correction) relaxed up to 6 Å on each side of the interface, and the same atoms of each slab alone, for up to three pairs of endings. The values are those of the pair with the highest work of separation less the cost of its two cuts, which is the potential's less what the bare slabs gain in DFT. Band edges are those of the unstrained bulk crystals in HSE06, plus any spin–orbit shift from r²SCAN in VASP, lined up by the atoms' potentials in each slab's middle, and followed to the interface along any field there.", "check_against_measurements": {"summary": "The valence offsets were compared with published measurements on 103 pairs, whatever face was measured, and the conduction offsets on 40, many of them derived from measured gaps. They were 0.91 and 0.93 eV off (root mean square). Half of the valence offsets were within 0.38 eV, but 19 missed by over 1 eV, and the worst by 3.9 eV. Sorted afterwards, those with a face that is said to be made neutral by a partly filled plane, or with a warning of a field, did no better than predicting no change, and those with a gap of over 6 eV were about 1.2 eV off. The work and the dipole are unchecked. About a fifth of the library was added after this comparison: most of its magnets, ordered alloys and semimetals, every crystal of over 24 atoms, and those with Pr, Nd or a noble gas.", "properties": {"valence offset": {"bar": "missed, with a mean error in a change of 0.92 eV, against a bar of 0.35 and 1.76 for predicting no change", "least_change_taken_as_resolved": "0.95 eV"}, "conduction offset": {"bar": "missed, with a mean error in a change of 0.70 eV, against a bar of 0.35 and 1.42 for predicting no change", "least_change_taken_as_resolved": "0.95 eV"}}}, "known_limit": "Our DFT code often warns that a k-mesh, which is shifted off Γ, lacks the crystal's symmetry. For 107 bulk crystals with that warning, the HSE06 gaps were within 0.1 eV of VASP's. Its effect on the slabs is untested.", "warnings": ["Nothing tests how far the two crystals would react in time, or whether this interface could be grown. Other faces, endings or oxygen contents can give very different values."], "substrate": {"formula": "SnSe", "space_group": "Cmcm", "lattice_lengths_A": [4.255, 11.738, 4.228], "face": "(010)", "cells_in_the_ending": 1, "outer_planes_before_relaxing": "SnSe, SnSe at 2.8 Å", "on_the_relaxed_bare_face": "each element's outermost atom lies at a depth of 0.0 Å for Sn and 0.2 Å for Se", "hse06_gap_eV": 0.49, "r2scan_rvv10_gap_without_spin_orbit_coupling_eV": 0.32, "spin_orbit_coupling_included": true, "bare_ionisation_energy_eV": 4.44, "bare_electron_affinity_eV": 3.95}, "film": {"formula": "MgF2", "space_group": "P4_2/mnm", "lattice_lengths_A": [4.586, 4.586, 3.027], "face": "(100)", "cells_in_the_ending": 1, "outer_planes_before_relaxing": "F, Mg at 0.9 Å, F at 1.8 Å, F at 2.3 Å", "on_the_relaxed_bare_face": "each element's outermost atom lies at a depth of 0.0 Å for F and 1.0 Å for Mg", "note": "The lattice lengths are the unstrained crystal's, and the bare levels the strained film's.", "hse06_gap_eV": 9.63, "r2scan_rvv10_gap_without_spin_orbit_coupling_eV": 8.14, "spin_orbit_coupling_included": false, "bare_ionisation_energy_eV": 11.59, "bare_electron_affinity_eV": 1.95}, "fit": "4 cells of MgF₂(100) on 3 of SnSe(010), with [001] along [101], in 54.0 Å² and 144 atoms; the film is strained by −0.8% and −2.0% in the plane and +1.7% along its normal", "values": {"valence_offset_eV": -7.02, "conduction_offset_eV": 2.12, "work_of_separation_J_per_m2": 0.25, "shortest_distance_across_A": 3.07, "interface_dipole_eV": 0.12, "alignment": "straddling (type I), with the lower conduction edge in SnSe and the higher valence edge in SnSe"}, "standard_errors": {}, "definitions": {"valence_offset_eV": "The film's valence edge less the substrate's.", "conduction_offset_eV": "The film's conduction edge less the substrate's.", "work_of_separation_J_per_m2": "The energy to part the interface into two relaxed slabs, with the film still strained.", "shortest_distance_across_A": "The shortest distance between an atom of the substrate and one of the film.", "interface_dipole_eV": "How far joining raises the film's levels against the substrate's, from where a common vacuum level puts them."}, "search": ["the learned potential PET-MAD, with D3's dispersion, relaxed 32 placings, and has a work of separation of 0.30 J/m² for this one", "SnSe ends, before relaxing and in one cell of its face, in SnSe, SnSe at 2.8 Å", "MgF₂ ends, before relaxing and in one cell of its face, in F, Mg at 0.9 Å, F at 1.8 Å, F at 2.3 Å"], "other_endings": [], "bonding": "shortest distance across 3.07 Å (F–Sn, the film's atom first); contacts within 1.17 times their covalent radii and 0.7 Å of both atoms' shortest: none", "structure": {"cell_A": [[4.228, 4.255, 0.0], [-8.457, 4.255, 0.0], [0.0, 0.0, 56.0]], "symbols": "Sn Se Se Sn Sn Se Se Sn Sn Se Se Sn Sn Se Se Sn Sn Se Se Sn Sn Se Se Sn Sn Se Se Sn Sn Se Se Sn Sn Se Se Sn Sn Se Se Sn Sn Se Se Sn Sn Se Se Sn F Mg F F Mg F F Mg F F Mg F F Mg F F Mg F F Mg F F Mg F F Mg F F Mg F F Mg F F Mg F F Mg F F Mg F F Mg F F Mg F F Mg F F Mg F F Mg F F Mg F F Mg F F Mg F F Mg F F Mg F F Mg F F Mg F F Mg F F Mg F F Mg F F Mg F F Mg F F Mg F", "substrate_atoms": 48, "positions_from_the_learned_potential_A": [[-3.31, 4.09, 7.15], [-1.04, 6.31, 7.39], [-3.16, 4.18, 9.85], [-1.21, 6.19, 10.09], [-3.17, 6.38, 13.08], [-1.06, 4.26, 13.33], [-3.17, 6.38, 15.79], [-1.06, 4.26, 16.03], [-3.17, 4.26, 18.95], [-1.06, 6.38, 19.2], [-3.17, 4.26, 21.66], [-1.06, 6.38, 21.9], [-3.02, 5.98, 24.9], [-5.11, 4.12, 25.18], [-2.98, 6.25, 27.62], [-0.93, 3.89, 27.75], [-7.54, 4.09, 7.15], [-5.26, 6.31, 7.39], [-7.38, 4.18, 9.85], [-5.44, 6.19, 10.09], [1.06, 2.13, 13.08], [-5.29, 4.26, 13.33], [1.06, 2.13, 15.79], [-5.29, 4.26, 16.03], [-7.4, 4.26, 18.95], [-5.29, 6.38, 19.2], [-7.4, 4.26, 21.66], [-5.29, 6.38, 21.9], [1.21, 1.72, 24.9], [3.34, 4.11, 25.14], [1.24, 1.99, 27.59], [-5.13, 3.86, 27.87], [0.92, 4.09, 7.15], [-1.04, 2.06, 7.39], [1.07, 4.18, 9.85], [-1.21, 1.94, 10.09], [-3.17, 2.13, 13.08], [3.17, 4.26, 13.33], [-3.17, 2.13, 15.79], [3.17, 4.26, 16.03], [1.06, 4.26, 18.95], [-1.06, 2.13, 19.2], [1.06, 4.26, 21.66], [-1.06, 2.13, 21.9], [-3.01, 1.71, 24.83], [-0.88, 4.11, 25.03], [-3.0, 2.0, 27.5], [3.32, 3.86, 27.86], [-4.59, 3.75, 48.85], [-0.97, 6.49, 47.88], [-3.37, 2.53, 47.06], [-6.05, 3.11, 46.37], [-5.69, 4.86, 45.52], [-0.02, 5.53, 44.65], [-4.77, 3.93, 44.05], [-0.93, 6.46, 43.17], [-3.45, 2.61, 42.28], [-6.09, 3.14, 41.72], [-5.69, 4.86, 40.84], [0.0, 5.52, 39.95], [-4.76, 3.92, 39.39], [-0.93, 6.46, 38.5], [-3.45, 2.61, 37.62], [-6.09, 3.14, 37.06], [-5.69, 4.86, 36.17], [-0.01, 5.52, 35.27], [-4.78, 3.95, 34.66], [-0.93, 6.46, 33.83], [-3.42, 2.59, 32.95], [-6.01, 3.07, 32.26], [-5.73, 4.89, 31.45], [0.14, 5.35, 30.5], [2.81, 4.82, 48.85], [2.2, 3.3, 47.88], [-4.43, 7.85, 47.06], [1.35, 4.17, 46.37], [-2.51, 1.67, 45.52], [-5.3, 6.6, 44.65], [2.63, 5.0, 44.05], [2.24, 3.27, 43.17], [-4.51, 7.93, 42.28], [1.31, 4.2, 41.72], [-2.52, 1.67, 40.84], [-5.29, 6.58, 39.95], [2.64, 4.99, 39.39], [2.24, 3.27, 38.5], [-4.51, 7.93, 37.62], [1.31, 4.2, 37.06], [-2.52, 1.67, 36.17], [-5.29, 6.58, 35.27], [2.62, 5.0, 34.67], [2.25, 3.26, 33.83], [-4.47, 7.9, 32.95], [1.4, 4.13, 32.27], [-2.56, 1.71, 31.47], [-5.13, 6.43, 30.47], [-2.48, 5.88, 48.85], [-3.08, 4.37, 47.88], [-1.25, 4.66, 47.06], [-3.94, 5.24, 46.37], [-3.57, 6.99, 45.52], [-2.13, 3.41, 44.65], [-2.65, 6.06, 44.05], [-3.05, 4.33, 43.17], [-1.33, 4.74, 42.28], [-3.98, 5.27, 41.72], [-3.57, 6.99, 40.84], [-2.11, 3.39, 39.95], [-2.64, 6.05, 39.39], [-3.05, 4.33, 38.5], [-1.33, 4.74, 37.62], [-3.98, 5.27, 37.06], [-3.57, 6.99, 36.17], [-2.12, 3.39, 35.27], [-2.67, 6.07, 34.67], [-3.05, 4.33, 33.83], [-1.31, 4.71, 32.96], [-3.9, 5.18, 32.25], [-3.6, 7.01, 31.46], [-1.93, 3.22, 30.47], [0.69, 2.69, 48.85], [0.09, 1.17, 47.88], [-6.54, 5.73, 47.06], [-0.77, 2.04, 46.37], [-0.4, 3.8, 45.52], [-7.42, 4.47, 44.65], [0.52, 2.87, 44.05], [0.13, 1.14, 43.17], [-6.62, 5.8, 42.28], [-0.8, 2.08, 41.72], [-0.4, 3.8, 40.84], [-7.4, 4.45, 39.95], [0.53, 2.86, 39.39], [0.13, 1.14, 38.5], [-6.62, 5.8, 37.62], [-0.8, 2.08, 37.06], [-0.4, 3.8, 36.17], [-7.4, 4.46, 35.27], [0.51, 2.88, 34.66], [0.13, 1.13, 33.83], [-6.59, 5.77, 32.94], [-0.73, 2.0, 32.27], [-0.42, 3.82, 31.49], [-7.24, 4.27, 30.47]], "relaxed_positions_A": [[-3.31, 4.09, 7.15], [-1.04, 6.31, 7.39], [-3.16, 4.18, 9.85], [-1.21, 6.19, 10.09], [-3.17, 6.38, 13.08], [-1.06, 4.26, 13.33], [-3.17, 6.38, 15.79], [-1.06, 4.26, 16.03], [-3.17, 4.26, 18.95], [-1.06, 6.38, 19.2], [-3.17, 4.26, 21.66], [-1.06, 6.38, 21.9], [-3.09, 6.09, 24.9], [-5.18, 4.2, 25.19], [-3.06, 6.33, 27.64], [-0.97, 4.0, 27.69], [-7.54, 4.09, 7.15], [-5.26, 6.31, 7.39], [-7.38, 4.18, 9.85], [-5.44, 6.19, 10.09], [1.06, 2.13, 13.08], [-5.29, 4.26, 13.33], [1.06, 2.13, 15.79], [-5.29, 4.26, 16.03], [-7.4, 4.26, 18.95], [-5.29, 6.38, 19.2], [-7.4, 4.26, 21.66], [-5.29, 6.38, 21.9], [1.15, 1.83, 24.89], [3.28, 4.19, 25.13], [1.18, 2.06, 27.6], [-5.17, 3.93, 27.88], [0.92, 4.09, 7.15], [-1.04, 2.06, 7.39], [1.07, 4.18, 9.85], [-1.21, 1.94, 10.09], [-3.17, 2.13, 13.08], [3.17, 4.26, 13.33], [-3.17, 2.13, 15.79], [3.17, 4.26, 16.03], [1.06, 4.26, 18.95], [-1.06, 2.13, 19.2], [1.06, 4.26, 21.66], [-1.06, 2.13, 21.9], [-3.07, 1.82, 24.8], [-0.96, 4.19, 24.98], [-3.08, 2.07, 27.49], [3.26, 3.96, 27.86], [-4.6, 3.73, 48.79], [-0.98, 6.47, 47.82], [-3.38, 2.51, 47.0], [-6.06, 3.08, 46.31], [-5.69, 4.83, 45.45], [-0.03, 5.51, 44.58], [-4.78, 3.91, 43.98], [-0.94, 6.43, 43.1], [-3.46, 2.58, 42.21], [-6.1, 3.11, 41.65], [-5.7, 4.84, 40.77], [-0.01, 5.49, 39.88], [-4.76, 3.9, 39.33], [-0.94, 6.43, 38.44], [-3.46, 2.58, 37.55], [-6.1, 3.11, 36.99], [-5.7, 4.84, 36.1], [-0.03, 5.51, 35.23], [-4.79, 3.92, 34.61], [-0.94, 6.43, 33.74], [-3.41, 2.54, 32.91], [-6.02, 3.03, 32.18], [-5.75, 4.87, 31.37], [0.1, 5.35, 30.49], [2.8, 4.79, 48.79], [2.2, 3.28, 47.82], [-4.43, 7.83, 47.0], [1.34, 4.15, 46.31], [-2.52, 1.64, 45.45], [-5.31, 6.57, 44.58], [2.62, 4.97, 43.98], [2.23, 3.24, 43.1], [-4.51, 7.9, 42.21], [1.3, 4.18, 41.65], [-2.53, 1.64, 40.77], [-5.29, 6.56, 39.88], [2.63, 4.96, 39.33], [2.23, 3.24, 38.44], [-4.51, 7.9, 37.55], [1.3, 4.18, 36.99], [-2.53, 1.64, 36.1], [-5.31, 6.57, 35.24], [2.62, 4.97, 34.62], [2.24, 3.23, 33.75], [-4.46, 7.85, 32.93], [1.39, 4.1, 32.21], [-2.56, 1.67, 31.4], [-5.2, 6.47, 30.49], [-2.49, 5.85, 48.79], [-3.09, 4.34, 47.82], [-1.26, 4.64, 47.0], [-3.95, 5.21, 46.31], [-3.58, 6.96, 45.45], [-2.14, 3.38, 44.58], [-2.66, 6.03, 43.98], [-3.05, 4.3, 43.1], [-1.34, 4.71, 42.21], [-3.98, 5.24, 41.65], [-3.58, 6.96, 40.77], [-2.12, 3.36, 39.88], [-2.65, 6.02, 39.33], [-3.05, 4.3, 38.44], [-1.34, 4.71, 37.55], [-3.98, 5.24, 36.99], [-3.58, 6.96, 36.1], [-2.14, 3.38, 35.23], [-2.68, 6.04, 34.61], [-3.06, 4.3, 33.75], [-1.3, 4.67, 32.93], [-3.91, 5.16, 32.18], [-3.62, 6.99, 31.4], [-1.98, 3.23, 30.48], [0.69, 2.66, 48.79], [0.08, 1.15, 47.82], [-6.55, 5.7, 47.0], [-0.78, 2.02, 46.31], [-0.41, 3.77, 45.45], [-7.43, 4.44, 44.58], [0.51, 2.84, 43.98], [0.12, 1.11, 43.1], [-6.63, 5.78, 42.21], [-0.81, 2.05, 41.65], [-0.41, 3.77, 40.77], [-7.41, 4.43, 39.88], [0.52, 2.83, 39.33], [0.12, 1.11, 38.44], [-6.63, 5.78, 37.55], [-0.81, 2.05, 36.99], [-0.41, 3.77, 36.1], [-7.42, 4.44, 35.24], [0.5, 2.85, 34.61], [0.13, 1.1, 33.75], [-6.58, 5.73, 32.92], [-0.74, 1.96, 32.21], [-0.44, 3.79, 31.43], [-7.33, 4.31, 30.49]], "largest_force_eV_per_A": 0.064}, "run_times": ["structure search with the learned potential PET-MAD and D3 (144 atoms): 251 s on 16 vCPUs (AMD EPYC).", "r²SCAN+rVV10 potentials and edges of a bulk crystal in our DFT code, 2 runs (4 to 6 atoms): 3 to 6 s each on 16 vCPUs (AMD EPYC).", "HSE06 band edges of a bulk crystal in our DFT code, 2 runs (4 to 6 atoms): 5 to 9 s each on 16 vCPUs (AMD EPYC, Intel Xeon).", "r²SCAN+rVV10 relaxation of a slab in our DFT code, 3 runs (48 to 144 atoms): 46 to 979 s each on 16 vCPUs (AMD EPYC, Intel Xeon).", "r²SCAN+rVV10 single point of a slab in our DFT code, 3 runs (48 to 144 atoms): 60 to 256 s each on 16 vCPUs (Intel Xeon)."]}